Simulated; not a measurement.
{"title": "Diffusion of P through TiAl, as an interstitial", "series": ["Light impurities in TiAl, between the sites", "P in intermetallic compounds, between the sites"], "method": "Plane-wave PAW DFT in VASP 6.6.1, in a neutral periodic cell of the ideal crystal, of fixed size, with no spin–orbit coupling. The supercells have no spin, though PBEsol tested the guest's main structures for a moment. The learned potentials PET-MAD-S 1.6 and PET-OMat-S 1.0 proposed structures and shaped the optimiser's steps, and give none of the values. r²SCAN relaxed them with quicker settings: a coarse 2×2×2 k-mesh, a smearing of 0.2 eV, a cutoff of 400 eV, and softer PAW datasets, some with fewer semicore shells. Those also gave the guest's force constants, by central differences with the host held still. Its final energies are single points at 500 eV, with the recommended or harder datasets, on a 5×5×4 mesh in the coarse mesh's density (Harris's energy), extrapolated from a smearing of 0.1 eV to none. For those each structure was given any symmetry that it had within 0.1 Å, and stretched to those datasets' lattice, which was relaxed at 800 eV. r²SCAN+rVV10, PBEsol and RPBE gave single points at those structures on the coarse mesh, stretched to each one's own lattice (for r²SCAN+rVV10 only to first order, by the pressure), and take r²SCAN's correction for the mesh and its force constants. Each relaxed its own gases and elements.", "search": "Between them the potentials found 12 forms and tried 84 paths. r²SCAN's runs on those that could matter numbered 11 for single points, 1 for relaxations and 1 for searches for saddles. Each new saddle that converged was followed down to its ends. Twenty random cases were searched again, harder and from another seed but with the same potentials. They gave no path that was over 0.02 eV (1%) lower. The guest may push out a host atom that stays near, but the crystal has no other defect. In a real film, grain boundaries are often much faster than the lattice.", "definitions": "A migration barrier is the highest saddle of the lowest path found on which the guest can travel without end in those directions, over its lowest form. Directions are on the conventional cell's three axes. The diffusivity is a lone interstitial's, from harmonic transition-state theory for each hop found, summed over the crystal's network of them. It counts only the guest's own vibrations, and leaves out the host's, tunnelling, recrossing, expansion, melting and changes of phase. The theory fails where a barrier is under a few kT, and an error of 0.1 eV is 0.75 decades at 400 °C. The activation energy and D₀ are those of the tangent to ln D against 1/kT. The permeability is the interstitials' steady flux times a film's thickness, with 1 bar of each named gas on one side and no guest on the other. It assumes a dilute solution, surfaces in equilibrium with the gases, and that no compound of the guest forms, so under a reactive gas it's only a coefficient, to be scaled down to the guest's real activity. A relaxation volume is the defect's swelling of the crystal at a fixed shape: the rise in the cell's pressure times its volume, over the bulk modulus for an even scaling of the perfect crystal. A free crystal's can differ much where the crystal is anisotropic or its atoms shift under pressure, and a small one even in sign. The strain energy is roughly what the even swelling would release, and hasn't been taken off.", "known_errors": "We found no sound measurement for this sort of guest and host, so these values are unchecked. In tests, a still finer mesh moved barriers by up to 0.04 eV (3%) in eight cases, harder datasets at 600 eV by up to 0.01 eV (1%) in six, and a self-consistent density by as much in five. The fine mesh's own correction can be 0.2 eV (about 10%), so the path that the coarse one chose may not be quite the lowest. The cell's size wasn't tested. Relaxation volumes come from the coarse mesh, and were up to 12% off for five interstitials, and probably about 20% for copper's vacancy, though one doubtful test gave 50%. A hop that seemed to lie well under the highest had only one single point, which can miss its top.", "doubts": ["In tests with spin in another program, r²SCAN gave this crystal moments, alone or around a vacancy, which are probably an error of that functional. These runs leave them out."], "host": {"name": "TiAl", "structure": "CuAu type", "space_group": "P4/mmm (123)", "r²SCAN lattice constants, Å": [2.812, 2.812, 4.065], "r²SCAN bulk modulus, under a uniform stretch with no relaxation, GPa": 121, "supercell": "96 sites, about 11 Å or more from their images", "formation energy, eV per atom": {"r²SCAN": -0.45, "r²SCAN+rVV10": -0.45, "PBEsol": -0.41, "RPBE": -0.4}, "r²SCAN mean Bader charges, e": {"Ti": 0.76, "Al": -0.76}}, "traps": "In r²SCAN, the Al vacancy binds this guest by 4.50 eV. In r²SCAN, the Ti vacancy binds this guest by 3.37 eV. That vacancy isn't a plain one: with the guest a host atom takes another element's site. With vacancies in equilibrium, r²SCAN has at most about 10^-12 of the guests as interstitials at 400 °C. So a measured diffusivity would be that much lower, unless the guest moves faster with vacancies, which wasn't calculated. Such traps lower the effective diffusivity, but not the steady permeation by interstitials.", "values": {"migration barrier in all three dimensions, eV": {"static": {"r²SCAN": 1.73, "r²SCAN+rVV10": 1.73, "PBEsol": 1.69, "RPBE": 1.59}, "with zero-point energies": {"r²SCAN": 1.7, "r²SCAN+rVV10": 1.69, "PBEsol": 1.65, "RPBE": 1.56}}, "agreement": "r²SCAN, r²SCAN+rVV10, PBEsol and RPBE put the lowest static barrier from 1.59 to 1.73 eV, a spread of 8% of r²SCAN's value.", "diffusivity in the fastest direction": {"direction, in r²SCAN at 400 °C": "along [0 0 1]", "log₁₀ D, with D in m²/s": {"100 °C": {"r²SCAN": -28.5, "r²SCAN+rVV10": -28.5, "PBEsol": -27.9, "RPBE": -26.7}, "400 °C": {"r²SCAN": -18.2, "r²SCAN+rVV10": -18.1, "PBEsol": -17.8, "RPBE": -17.2}, "800 °C": {"r²SCAN": -13.3, "r²SCAN+rVV10": -13.3, "PBEsol": -13.1, "RPBE": -12.7}}, "activation energy at 400 °C, eV": {"r²SCAN": 1.72, "r²SCAN+rVV10": 1.72, "PBEsol": 1.68, "RPBE": 1.59}, "log₁₀ D₀ at 400 °C, with D₀ in m²/s": {"r²SCAN": -5.3, "r²SCAN+rVV10": -5.3, "PBEsol": -5.3, "RPBE": -5.3}}, "diffusivity in the slowest direction": {"direction, in r²SCAN at 400 °C": "within the (0 0 1) plane", "log₁₀ D, with D in m²/s": {"100 °C": {"r²SCAN": -28.8, "r²SCAN+rVV10": -28.8, "PBEsol": -28.3, "RPBE": -27.0}, "400 °C": {"r²SCAN": -18.5, "r²SCAN+rVV10": -18.5, "PBEsol": -18.2, "RPBE": -17.5}, "800 °C": {"r²SCAN": -13.7, "r²SCAN+rVV10": -13.7, "PBEsol": -13.5, "RPBE": -13.0}}, "activation energy at 400 °C, eV": {"r²SCAN": 1.72, "r²SCAN+rVV10": 1.72, "PBEsol": 1.68, "RPBE": 1.59}, "log₁₀ D₀ at 400 °C, with D₀ in m²/s": {"r²SCAN": -5.6, "r²SCAN+rVV10": -5.6, "PBEsol": -5.6, "RPBE": -5.6}}, "log₁₀ of the permeability in the fastest direction, in atoms m⁻¹ s⁻¹": {"under P₂": {"100 °C": {"r²SCAN": -5.3, "r²SCAN+rVV10": -3.1, "PBEsol": 1.0, "RPBE": -6.1}, "400 °C": {"r²SCAN": 5.2, "r²SCAN+rVV10": 6.4, "PBEsol": 8.7, "RPBE": 4.7}, "800 °C": {"r²SCAN": 10.1, "r²SCAN+rVV10": 10.8, "PBEsol": 12.3, "RPBE": 9.8}}, "under PH₃ and H₂": {"100 °C": {"r²SCAN": -11.6, "r²SCAN+rVV10": -9.5, "PBEsol": -6.7, "RPBE": -10.3}, "400 °C": {"r²SCAN": 4.1, "r²SCAN+rVV10": 5.3, "PBEsol": 6.8, "RPBE": 4.8}, "800 °C": {"r²SCAN": 11.5, "r²SCAN+rVV10": 12.2, "PBEsol": 13.2, "RPBE": 12.0}}}}, "the lowest form, in r²SCAN": {"form": "The guest lies 1.99 Å from the nearest site, which is one of Ti.", "guest's nearest atoms' distances, Å": {"Ti": [2.26, 2.26, 2.26, 2.26], "Al": [2.28, 2.28]}, "guest's Bader charge, e": -2.41, "guest's Bader volume, Å³": 21.6, "quanta of the guest's vibrations, meV": [49, 59, 59], "relaxation volume, Å³": 22.0, "strain energy of the fixed cell, eV": 0.12, "atoms around the guest (x y z from it, Å)": "Ti -1.60 -1.60 0.00; Ti -1.60 1.60 0.00; Ti 1.60 -1.60 0.00; Ti 1.60 1.60 0.00; Al 0.00 0.00 2.28; Al 0.00 0.00 -2.28; Al -2.85 0.00 2.04; Al 2.85 0.00 2.04"}, "the highest saddle for travel in all three dimensions, in r²SCAN": {"on a hop in which": "the guest moves 2.29 Å and an atom of Al moves 1.16 Å", "form": "The guest lies 1.28 Å from the nearest site, which is one of Al. Site with no atom of its own within 0.7 Å: Al (1.3 Å from the guest). An atom of Al (2.1 Å from the guest) lies off the sites, or shares one.", "guest's nearest atoms' distances, Å": {"Al": [2.11, 2.51, 2.51], "Ti": [2.18, 2.47, 2.47]}, "guest's Bader charge, e": -2.3, "guest's Bader volume, Å³": 22.3, "quanta of the guest's vibrations across the path, meV": [34, 68], "relaxation volume, Å³": 22.0, "strain energy of the fixed cell, eV": 0.12, "atoms around the guest (x y z from it, Å)": "Al -1.07 1.07 -1.46; Ti 1.09 -1.09 1.55; Ti -2.03 -0.82 1.15; Ti 0.82 2.03 1.15; Al 2.27 0.63 -0.88; Al -0.63 -2.27 -0.88; Ti -2.00 2.00 1.08; Ti 0.71 -0.71 -2.88; Al 2.18 -2.18 -0.86; Al -0.61 0.61 3.15"}, "path": {"about": "These hops can be repeated without end, with any steps between forms that differ by under 0.35 Å, which are taken to have no barrier and aren't listed. Energies here are r²SCAN's with the quicker settings, which can be 0.1 eV or more off, over form A, which is the lowest. A form with no energy wasn't fully relaxed in DFT, and its shape may be a learned potential's.", "forms": {"A": {"energy, eV": 0.0, "form": "The guest lies 1.99 Å from the nearest site, which is one of Ti.", "guest's nearest atoms' distances, Å": {"Ti": [2.26, 2.26, 2.26, 2.26], "Al": [2.28, 2.28]}}, "B": {"energy, eV": null, "form": "The guest lies 1.06 Å from the nearest site, which is one of Al. Site with no atom of its own within 0.7 Å: Al (1.1 Å from the guest). An atom of Al (2.2 Å from the guest) lies off the sites, or shares one.", "guest's nearest atoms' distances, Å": {"Al": [2.19, 2.36, 2.36], "Ti": [2.41, 2.41, 2.79, 2.79, 2.8, 2.8]}}}, "hops": [{"from": "A", "to": "B", "in which": "the guest moves 2.29 Å and an atom of Al moves 1.16 Å", "top, eV": 1.77}, {"from": "B", "to": "A", "in which": "the guest moves 2.29 Å and an atom of Al moves 1.16 Å", "top, eV": 1.77}]}, "run_times": ["a perfect crystal, relaxed in r²SCAN in VASP, 4 runs (1 to 2 atoms): 39 to 251 s each on 32 vCPUs (AMD EPYC).", "a perfect crystal, relaxed in PBEsol in VASP, 3 runs (1 to 2 atoms): 27 to 151 s each on 32 vCPUs (AMD EPYC, Intel Xeon).", "a perfect crystal, relaxed in RPBE in VASP, 3 runs (1 to 2 atoms): 27 to 138 s each on 32 vCPUs (AMD EPYC).", "a perfect crystal, relaxed in r²SCAN+rVV10 in VASP, 3 runs (1 to 2 atoms): 52 to 262 s each on 32 vCPUs (AMD EPYC).", "a reference gas, relaxed in r²SCAN in VASP, with its vibrations, 3 runs (2 to 4 atoms): 186 to 377 s each on 16 vCPUs (AMD EPYC).", "a reference gas, relaxed in PBEsol in VASP, with its vibrations, 3 runs (2 to 4 atoms): 65 to 195 s each on 16 vCPUs (AMD EPYC, Intel Xeon).", "a reference gas, relaxed in RPBE in VASP, with its vibrations, 3 runs (2 to 4 atoms): 90 to 153 s each on 16 vCPUs (AMD EPYC).", "a reference gas, relaxed in r²SCAN+rVV10 in VASP, with its vibrations, 3 runs (2 to 4 atoms): 446 to 859 s each on 16 vCPUs (AMD EPYC).", "single points in r²SCAN and r²SCAN+rVV10 in VASP, with Bader charges by critic2, and r²SCAN's levels on the fine mesh, 3 runs (96 to 97 atoms): 2,918 to 5,353 s each on 32 vCPUs (AMD EPYC).", "a PBEsol single point in VASP, on the coarse mesh, 3 runs (96 to 97 atoms): 412 to 539 s each on 16 vCPUs (AMD EPYC, Intel Xeon).", "a RPBE single point in VASP, on the coarse mesh, 3 runs (96 to 97 atoms): 531 to 683 s each on 16 vCPUs (AMD EPYC).", "a search for forms and paths with the learned potential PET-MAD-S 1.6, which only proposes structures (97 atoms): 673 s on 8 vCPUs (AMD EPYC).", "a search for forms and paths with the learned potential PET-OMat-S 1.0, which only proposes structures (97 atoms): 404 s on 8 vCPUs (AMD EPYC).", "the choice of the next runs, with any further paths from the learned potential PET-MAD-S 1.6, 3 runs: 1 to 3 s each on 4 vCPUs (AMD EPYC).", "a r²SCAN single point in VASP, to screen a proposed structure, 11 runs (97 atoms): 518 to 1,204 s each on 16 vCPUs (AMD EPYC, Intel Xeon).", "a r²SCAN relaxation in VASP, with the guest's force constants (97 atoms): 1,472 s on 32 vCPUs (Intel Xeon).", "a r²SCAN search for a saddle in VASP, with the guest's force constants and a descent to its ends (97 atoms): 6,193 s on 32 vCPUs (Intel Xeon).", "PBEsol single points in VASP, with and without spin, 2 runs (97 atoms): 1,014 to 1,606 s each on 16 vCPUs (AMD EPYC, Intel Xeon)."]}